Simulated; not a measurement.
{"formula": "Ba2YSe3", "space_group": "C2/m", "property": "orbital make-up of the electronic states", "method": {"name": "r²SCAN+rVV10, with Löwdin's projections of the states", "program": "our DFT code", "known_error": "In our tests on 61 crystals, our DFT code and VASP agreed within 0.05 eV on a centre and 1 point on a share nine times in ten, but another choice of orbitals often changes a share by 10 to 60% of itself, and typically moves a centre by 0.1 eV, or by 0.3 for an early metal's d and 0.7 for a metal's p."}, "notes": ["Our DFT code projects the states on free atoms' orbitals, made orthogonal by Löwdin's method, and our own script averages over energy, so counts and shares are approximate.", "A shell's centre is the mean energy of the middle 80% of its filled states, over all its element's atoms, and its marks are the means around their 10% and 90% points. Its count includes its share of the bonds, so a formally empty shell has one too.", "Energies are from the Fermi level, and states are counted down to −17 eV. A shell may have gaps between its marks, so its centre is a mean and needn't be a level. Weight in a distant band can pull a mark far out, and the centre too.", "Densities of states are of both spins, and are converged to about 5%, except beside narrow peaks and in dips. Those at the Fermi level are averaged over about 0.1 eV, so beside a steep edge they take in its tail.", "The rest of the states lies in shells that aren't named, such as most elements' outer s, or in no orbital, as between the atoms. Most metals' empty p shells aren't projected on, so their neighbours' counts and shares take in part of that weight.", "The empty d shell of Ba is projected on for the shares, and not for the counts.", "The d shells of Ba and Y are wide enough to take in part of the neighbours' states, so their weight in the filled states and at the Fermi level can be too high.", "These states are calculated without spin–orbit coupling, which would split Ba 5p and Se 4p."], "values": {"filled_shells": {"Ba 5p": {"electrons_per_atom": 6.0, "centre_eV": -14.44, "lower_mark_eV": -15.3, "upper_mark_eV": -13.3}, "Y 4d": {"electrons_per_atom": 1.9, "centre_eV": null, "lower_mark_eV": null, "upper_mark_eV": -0.3}, "Se 4p": {"electrons_per_atom": 5.1, "centre_eV": -4.11, "lower_mark_eV": -5.1, "upper_mark_eV": -3.3}}, "states_at_the_fermi_level_per_eV_per_atom": 0.32, "mean_states_per_eV_per_atom_in_ranges_from_the_fermi_level": {"−1.5 to 0 eV": 0.11, "−0.3 to 0 eV": 0.28, "0 to 0.3 eV": 0.4, "0 to 1.5 eV": 0.6}, "shares_at_the_fermi_level_percent": {"Ba 5d": 52, "Y 4d": 36, "Se 4p": 7, "the rest": 5}, "states_at_the_fermi_level_per_eV_per_atom_of_its_element": {"Ba 5d": 0.5, "Y 4d": 0.68, "Se 4p": 0.043}}, "structure": {"cell": {"a": 7.63, "b": 13.204, "c": 7.781, "beta": 109.17}, "sites": [["Ba", "2a", 0, 0, 0], ["Ba", "2d", 0, 0.5, 0.5], ["Ba", "4g", 0, 0.3402, 0], ["Y", "4h", 0, 0.1678, 0.5], ["Se", "4i", 0.2155, 0, 0.7176], ["Se", "8j", 0.2463, 0.1786, 0.2759]], "relaxed_in": "r²SCAN+rVV10", "starting_structure": "a guess, made by putting other elements into a known structure and scaling its cell"}, "ground_state": {"method": "r²SCAN+rVV10", "program": "our DFT code", "energy_above_hull_meV_per_atom": 34, "magnetic_order": "none"}, "notes_on_the_results": {"notes": ["Part of Y 4d lies far down, among the s bands, which pull its lower mark down to −11.6 eV, and can pull its centre too, which comes out at −4.15 eV, so neither is given as a value.", "Within 1.5 eV of the Fermi level the density of states, per eV and atom and averaged over about 0.1 eV, is highest (0.86) at the upper end of that range. Unaveraged, it is under 0.002, as in a gap or a very light band, from about −2.90 to −0.90 eV."]}, "run_times": {"this_property": ["Our DFT code, r²SCAN+rVV10 single point with density of states, 2 runs (12 atoms, 180 k-points, 1,089-point k-mesh for the density of states): 74 to 75 s each on 16 vCPUs (AMD EPYC).", "Of these, the runs added for the analysis of the shells (methods run: r²SCAN+rVV10) used 20 vCPU-minutes.", "Of these, the runs added for the analysis of the Fermi level (methods run: r²SCAN+rVV10) used 20 vCPU-minutes.", "A calculation may also rest on runs that weren't added for it."]}}